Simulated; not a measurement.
{"property": "how strain changes a point defect's energies", "host": "monoclinic ZrO2", "formula": "ZrO2", "defect": "Si on a site of Zr paired with a vacancy of O", "symbol": "Si_Zr–v_O", "method": "Plane-wave PAW DFT, in a supercell of 144 sites with one k-point away from Γ, Gaussian smearing of 0.01 eV and no symmetry, at 0 K and without vibrations, dispersion or spin–orbit coupling. Each charge starts from its own lowest site, structure and spin, which a search of many sites, rebonded shapes and random moves had found in r²SCAN and HSE06, without strain and with an older build. HSE06 relaxed the atoms to 0.005 eV/Å without strain, and to 0.01 at each strain of the series. DD-r²SCAN and r²SCAN each moved the atoms again, without strain. Each method has its own lattice and elastic constants, and its cutoff's middle is 510 eV in HSE06, 570 eV in DD-r²SCAN and 570 eV in r²SCAN. DD-r²SCAN is a dielectric-dependent global hybrid on r²SCAN, whose 20.6% of exact exchange is the inverse of r²SCAN's optical permittivity. Each relaxed cell was searched for lower electronic states, with an open shell's net spin held. A strained one starts from the unstrained structure and magnetic order, so another form may come lower under strain. Dipoles come from the stress less the perfect supercell's, averaged over the defect's own symmetry. Charged formation energies have Kumagai and Oba's correction, with r²SCAN's static permittivity and its slope in the strain. Their dipoles take the band edge's own slope, in place of the program's estimated offset.", "known_error": "Against measurements, and as a share of their mean size, HSE06 missed the volumes of 12 dopants in Si, Ge, GaAs and diamond by 20% on average, the pressure shifts of 16 levels in Si, Ge, GaAs and InP by 19%, and the traceless dipoles of 6 defects in Si and diamond by 26%, with every clear sign right. Most of those levels' shifts are largely the band's own. No other host was checked, and so no oxide or nitride.", "definitions": "Strain and stress are positive in tension. The conventional cell's a lies along x and its b in the plane of x and y, and tensors are listed as xx, yy, zz, yz, xz and xy. The elastic dipole is minus the formation energy's slope in the strain, with the atoms' chemical potentials fixed. The relaxation volume is that energy's slope in the pressure, where 1 Å³ is 6.24 meV/GPa. It's the crystal's change of volume at a fixed number of sites. An atom's listed neighbours are only its nearest, and may leave out bonds that are over about a tenth longer. So these volumes and the series leave out the new site that a vacancy's atom may take elsewhere, which its formation volume and enthalpy would include. A charged defect's values depend on where its electrons go, and have the Fermi level tied to the valence band's top unless they name the conduction band. Where a strain splits either edge, dipoles and slopes take its mean, while the series takes the highest valence state and the lowest conduction one. Under biaxial strain the crystal is a film on the named plane with a free face, and under uniaxial stress a bar along the named direction with free sides, both by linear elasticity. The values hold only for the printed form and its copies under the host's symmetry. Any form on an unlike site or along an unlike bond wasn't strained, though it can lie close in energy and have slopes of the other sign.", "notes": ["By the search it can also take the charge -2, at which it wasn't strained.", "All the methods share a supercell and k-point that needn't have the host's symmetry. Where an unpaired electron has nearly equal orbitals to choose from, that can pick one or turn the dipole."], "host_crystal": {"space_group": "P2_1/c", "a_b_c_Å": {"HSE06": [5.15, 5.197, 5.323], "DD-r²SCAN": [5.135, 5.199, 5.305], "r²SCAN": [5.153, 5.225, 5.33]}, "β_in_HSE06_degrees": 99.6, "volume_per_atom_Å3": {"HSE06": 11.71, "DD-r²SCAN": 11.65, "r²SCAN": 11.8}, "bulk_modulus_GPa": {"HSE06": 203, "DD-r²SCAN": 185, "r²SCAN": 176}, "elastic_constants_in_HSE06_GPa": {"C11": 344, "C12": 177, "C13": 107, "C15": 45, "C22": 393, "C23": 170, "C25": -6, "C33": 293, "C35": 1, "C44": 87, "C46": -10, "C55": 92, "C66": 130}, "band_gap_eV": {"HSE06": 5.3, "DD-r²SCAN": 6.02, "r²SCAN": 4.15}, "gap_under_pressure_meV_per_GPa": {"HSE06": -3.6, "DD-r²SCAN": 1.9, "r²SCAN": 0.8}, "dipole_to_add_per_unit_charge_for_the_conduction_band_in_HSE06_eV": [0.1, 3.7, -3.5, 0.0, -2.1, 0.0]}, "states": [{"charge": 2, "net_spin_μB": 0, "structure_in_HSE06": {"point_group_within_0.1_Å": "1", "in_words": "One Si has 4 O at 1.66 to 1.69 Å, and lies 0.32 Å from a site of Zr, which in the perfect crystal has 7 neighbours at a mean 2.15 Å. One O lies between the sites, with 1 Si at 1.69 Å and 1 Zr at 2.16 Å. A site of O, which in the perfect crystal has 4 neighbours at a mean 2.21 Å, is empty, with 3 Zr at 2.28 to 2.35 Å and 1 Si at 2.44 Å from its middle. A site of O, which in the perfect crystal has 3 neighbours at a mean 2.08 Å, is empty, with 2 Zr at 2.13 to 2.21 Å and 1 Si at 2.19 Å from its middle. The host's other largest moves are O by 0.49 Å, O by 0.31 Å, O by 0.31 Å and O by 0.31 Å.", "nearest_atoms_Å": ["Si -0.57 0.65 1.10", "O 0.31 -0.14 -0.10", "O -1.81 1.57 0.48", "O -1.43 -0.63 1.75", "O 0.27 1.71 2.10", "Zr 0.20 -1.60 -1.69", "Zr -2.88 1.14 -1.32", "Zr 1.96 -2.03 1.53", "Zr 2.40 1.16 -1.28", "O -0.71 -0.66 -3.34", "O 0.97 -0.64 2.75"]}, "Bader_charges_and_volumes_in_HSE06": "Si +3.29 e and 3.0 Å³; O -1.57 e and 16.4 Å³; the perfect host's O -1.36 e and 12.7 Å³; the perfect host's Zr +2.73 e and 9.8 Å³", "elastic_dipole_eV": {"HSE06": [-8.8, -6.8, 5.8, -9.3, 0.6, -6.2], "DD-r²SCAN": [-10.1, -8.0, 4.3, -9.5, 0.9, -6.3], "r²SCAN": [-9.0, -7.0, 4.4, -9.0, 0.7, -5.9]}, "relaxation_volume_Å3": {"HSE06": -1.4, "DD-r²SCAN": -2.0, "r²SCAN": -1.6}, "relaxation_volume_with_the_Fermi_level_at_the_conduction_band_Å3": {"HSE06": -2.6, "DD-r²SCAN": -1.3, "r²SCAN": -1.4}, "slopes_of_the_formation_energy": {"meV_per_%_of_biaxial_strain": {"(0 0 1)": {"HSE06": 213, "DD-r²SCAN": 228, "r²SCAN": 207}}, "meV_per_%_of_strain_under_uniaxial_stress": {"[1 0 0]": {"HSE06": 72, "DD-r²SCAN": 72, "r²SCAN": 67}}}}, {"charge": 0, "net_spin_μB": 0, "structure_in_HSE06": {"point_group_within_0.1_Å": "1", "in_words": "One Si has 3 O at 1.69 to 1.79 Å, and lies 0.70 Å from a site of Zr, which in the perfect crystal has 7 neighbours at a mean 2.15 Å. A site of O, which in the perfect crystal has 3 neighbours at a mean 2.08 Å, is empty, with 1 Si at 1.95 Å and 2 Zr at 2.19 to 2.24 Å from its middle. The host's other largest moves are O by 0.43 Å and O by 0.35 Å.", "nearest_atoms_Å": ["Si 0.65 -0.72 -0.06", "O -0.01 -1.89 0.97", "O 0.10 -1.30 -1.58", "O 2.26 -1.38 -0.51", "Zr -1.89 2.34 0.86", "Zr -1.42 0.04 -1.94"]}, "Bader_charges_and_volumes_in_HSE06": "Si +1.92 e and 13.8 Å³", "elastic_dipole_eV": {"HSE06": [1.0, 1.8, 5.6, 0.6, 1.3, -0.9], "DD-r²SCAN": [1.6, 1.4, 7.1, 0.8, 1.2, -0.9], "r²SCAN": [1.6, 1.5, 6.3, 0.6, 1.2, -0.9]}, "relaxation_volume_Å3": {"HSE06": 2.4, "DD-r²SCAN": 3.8, "r²SCAN": 3.5}, "slopes_of_the_formation_energy": {"meV_per_%_of_biaxial_strain": {"(0 0 1)": {"HSE06": 29, "DD-r²SCAN": 45, "r²SCAN": 37}}, "meV_per_%_of_strain_under_uniaxial_stress": {"[1 0 0]": {"HSE06": 11, "DD-r²SCAN": -1, "r²SCAN": 1}}}}, {"charge": -1, "net_spin_μB": 1, "structure_in_HSE06": {"point_group_within_0.04_Å": "1", "in_words": "One Si has 2 O at 1.69 to 1.72 Å, and lies 0.86 Å from a site of Zr, which in the perfect crystal has 7 neighbours at a mean 2.15 Å. A site of O, which in the perfect crystal has 3 neighbours at a mean 2.08 Å, is empty, with 1 Si at 1.43 Å, 1 Zr at 2.09 Å and 1 Zr at 2.26 Å from its middle. The largest moments, in μB, are 0.44 on Si and 0.19 on Zr.", "nearest_atoms_Å": ["Si 0.44 -0.55 0.07", "O 0.01 -1.93 0.94", "O 0.47 -1.22 -1.52", "Zr -1.64 2.09 0.67", "Zr -1.24 -0.12 -2.08"]}, "Bader_charges_and_volumes_in_HSE06": "Si +1.32 e and 16.3 Å³", "elastic_dipole_eV": {"HSE06": [7.9, -1.2, 0.8, -1.2, 0.6, 0.8], "DD-r²SCAN": [9.2, -1.6, 3.5, -1.2, 0.3, 1.0], "r²SCAN": [8.5, -1.9, 3.0, -1.3, 0.4, 0.8]}, "relaxation_volume_Å3": {"HSE06": 2.6, "DD-r²SCAN": 5.0, "r²SCAN": 4.7}, "relaxation_volume_with_the_Fermi_level_at_the_conduction_band_Å3": {"HSE06": 3.2, "DD-r²SCAN": 4.7, "r²SCAN": 4.6}, "slopes_of_the_formation_energy": {"meV_per_%_of_biaxial_strain": {"(0 0 1)": {"HSE06": -57, "DD-r²SCAN": -40, "r²SCAN": -34}}, "meV_per_%_of_strain_under_uniaxial_stress": {"[1 0 0]": {"HSE06": -79, "DD-r²SCAN": -97, "r²SCAN": -89}}}}], "levels": [{"transition": "(+2/0)", "notes": ["These charges' lowest forms are different centres, on unlike sites, along unlike axes or with their parts exchanged. So this level and its shifts hold only if the defect can move from one to the other."], "above_the_valence_band_eV": {"HSE06": 4.1, "DD-r²SCAN": 4.53, "r²SCAN": 3.32}, "growth_of_its_distance_from_the_valence_band_meV_per_GPa": {"HSE06": 12, "DD-r²SCAN": 18, "r²SCAN": 16}, "growth_of_its_distance_from_the_conduction_band_meV_per_GPa": {"HSE06": -15, "DD-r²SCAN": -16, "r²SCAN": -15}}, {"transition": "(0/-1)", "above_the_valence_band_eV": {"HSE06": 4.54, "DD-r²SCAN": 4.88, "r²SCAN": 3.69}, "growth_of_its_distance_from_the_valence_band_meV_per_GPa": {"HSE06": 1, "DD-r²SCAN": 8, "r²SCAN": 7}, "growth_of_its_distance_from_the_conduction_band_meV_per_GPa": {"HSE06": -5, "DD-r²SCAN": -6, "r²SCAN": -7}}], "agreement_of_the_methods": "Each of the defect's volumes and slopes has 3 methods. Of the 15 that aren't close to zero, they differ on the sign of 1 (the uniaxial slope for the charge 0 on [1 0 0]), and their range is a median 33% of the largest size. They agree on the order of the charges' volumes. With r²SCAN in a supercell of 288 sites with its own shape and k-point, the relaxation volume of the charge +2 is -0.9 Å³ against -1.6, which differs by 6% of the host's volume per atom. Its dipole's components change by up to 1.0 eV and its principal values by 1.0, of at most 15.7. With r²SCAN in a supercell of 288 sites with its own shape and k-point, the relaxation volume of the charge 0 is 3.4 Å³ against 3.5, which differs by 1% of the host's volume per atom. Its dipole's components change by up to 0.2 eV and its principal values by 0.2, of at most 6.6. With r²SCAN in a supercell of 288 sites with its own shape and k-point, the relaxation volume of the charge -1 is 4.8 Å³ against 4.7, which differs by 1% of the host's volume per atom. Its dipole's components change by up to 0.3 eV and its principal values by 0.3, of at most 8.6.", "series_in_HSE06": {"hydrostatic_pressure": {"volume_change_%": [-1.5, 0.0, 1.5], "pressure_GPa": [2.91, 0.0, -3.05], "band_gap_eV": [5.294, 5.296, 5.311], "charge_+2": {"change_in_formation_energy_meV": [-39, 0, -5], "the_same_at_the_conduction_band_meV": [-43, 0, 25], "mean_distance_from_Si_to_its_4_nearest_O_Å": [1.678, 1.677, 1.675], "mean_distance_from_an_empty_site_of_O_to_its_neighbours_less_any_that_has_left_its_site_Å": [2.243, 2.261, 2.283]}, "charge_0": {"change_in_formation_energy_meV": [46, 0, -49], "mean_distance_from_Si_to_its_3_nearest_O_Å": [1.738, 1.735, 1.733], "mean_distance_from_an_empty_site_of_O_to_its_neighbours_Å": [2.108, 2.128, 2.149]}, "charge_-1": {"change_in_formation_energy_meV": [60, 0, -44], "mean_distance_from_Si_to_its_2_nearest_O_Å": [1.703, 1.703, 1.703], "mean_distance_from_an_empty_site_of_O_to_its_neighbours_Å": [1.907, 1.926, 1.947]}, "(+2/0)_between_different_centres_above_the_valence_band_eV": [4.14, 4.097, 4.075], "(0/-1)_above_the_valence_band_eV": [4.551, 4.537, 4.542]}, "biaxial_strain_on_(0 0 1)": {"strain_%": [-2.0, -1.0, 0.0, 1.0, 2.0], "stress_GPa": [-8.19, -4.09, 0.0, 3.97, 7.74], "volume_change_per_unit_strain": 1.05, "band_gap_eV": [5.553, 5.396, 5.296, 5.226, 5.17], "rise_of_the_valence_top_beyond_its_mean_slope_meV": [-42, -12, 0, -10, -36], "charge_+2": {"change_in_formation_energy_meV": [-642, -268, 0, 148, 186], "the_same_at_the_conduction_band_meV": [-129, -68, 0, 8, -67], "mean_distance_from_Si_to_its_4_nearest_O_Å": [1.672, 1.675, 1.677, 1.677, 1.677], "mean_distance_from_an_empty_site_of_O_to_its_neighbours_less_any_that_has_left_its_site_Å": [2.232, 2.246, 2.261, 2.276, 2.291]}, "charge_0": {"change_in_formation_energy_meV": [-185, -62, 0, 0, -56], "mean_distance_from_Si_to_its_3_nearest_O_Å": [1.727, 1.731, 1.735, 1.738, 1.741], "mean_distance_from_an_empty_site_of_O_to_its_neighbours_Å": [2.078, 2.102, 2.128, 2.154, 2.179]}, "charge_-1": {"change_in_formation_energy_meV": [77, 46, 0, -68, -162], "mean_distance_from_Si_to_its_2_nearest_O_Å": [1.702, 1.703, 1.703, 1.703, 1.703], "mean_distance_from_an_empty_site_of_O_to_its_neighbours_Å": [1.891, 1.905, 1.926, 1.949, 1.973]}, "(+2/0)_between_different_centres_above_the_valence_band_eV": [4.326, 4.2, 4.097, 4.023, 3.977], "(0/-1)_above_the_valence_band_eV": [4.799, 4.645, 4.537, 4.47, 4.431]}, "uniaxial_stress_along_[1 0 0]": {"strain_%": [-1.0, 0.0, 1.0], "stress_GPa": [-2.3, 0.0, 2.43], "volume_change_per_unit_strain": 0.47, "band_gap_eV": [5.296, 5.296, 5.285], "charge_+2": {"change_in_formation_energy_meV": [-72, 0, 58], "the_same_at_the_conduction_band_meV": [-72, 0, 36], "mean_distance_from_Si_to_its_4_nearest_O_Å": [1.678, 1.677, 1.675], "mean_distance_from_an_empty_site_of_O_to_its_neighbours_less_any_that_has_left_its_site_Å": [2.256, 2.261, 2.27]}, "charge_0": {"change_in_formation_energy_meV": [-12, 0, 10], "mean_distance_from_Si_to_its_3_nearest_O_Å": [1.736, 1.735, 1.734], "mean_distance_from_an_empty_site_of_O_to_its_neighbours_Å": [2.125, 2.128, 2.132]}, "charge_-1": {"change_in_formation_energy_meV": [78, 0, -80], "mean_distance_from_Si_to_its_2_nearest_O_Å": [1.705, 1.703, 1.701], "mean_distance_from_an_empty_site_of_O_to_its_neighbours_Å": [1.925, 1.926, 1.928]}, "(+2/0)_between_different_centres_above_the_valence_band_eV": [4.128, 4.097, 4.073], "(0/-1)_above_the_valence_band_eV": [4.626, 4.537, 4.448]}}, "run_times": ["HSE06 relaxation and search for lower states of the perfect supercell, in the DFT code (144 atoms): 37 s on one H200.", "HSE06 relaxation and search for lower states, in the DFT code, 3 runs (143 atoms): 35 to 39 s each on one H100.", "HSE06 relaxations and searches for lower states under strain of the perfect supercell, in the DFT code, 2 runs (144 atoms): 54 to 107 s each on one H100.", "HSE06 relaxations and searches for lower states under strain of the perfect supercell, in the DFT code (144 atoms): 51 s on one H200.", "HSE06 relaxations and searches for lower states under strain, in the DFT code, 3 runs (143 atoms): 193 to 228 s each on one H100.", "DD-r²SCAN relaxation and search for lower states of the perfect supercell, in the DFT code (144 atoms): 49 s on one H200.", "DD-r²SCAN relaxation and search for lower states, in the DFT code, 3 runs (143 atoms): 50 to 69 s each on one H100.", "r²SCAN relaxation and search for lower states of the perfect supercell, in the DFT code (144 atoms): 147 s on 8 vCPUs (AMD EPYC).", "r²SCAN relaxation and search for lower states, in the DFT code, 3 runs (143 atoms): 312 to 657 s each on 8 vCPUs (Intel Xeon).", "r²SCAN relaxation and search for lower states of the perfect supercell, in the DFT code (288 atoms): 646 s on 32 vCPUs (Intel Xeon).", "r²SCAN relaxation and search for lower states, in the DFT code, 3 runs (287 atoms): 337 to 821 s each on 32 vCPUs (AMD EPYC, Intel Xeon)."]}